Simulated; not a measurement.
{"formula": "AgSbBr6", "space_group": "P4_2/m", "property": "orbital make-up of the electronic states", "method": {"name": "r²SCAN+rVV10, with Löwdin's projections of the states", "program": "our DFT code", "known_error": "In our tests on 61 crystals, our DFT code and VASP agreed within 0.05 eV on a centre and 1 point on a share nine times in ten, but another choice of orbitals often changes a share by 10 to 60% of itself, and typically moves a centre by 0.1 eV, or by 0.3 for an early metal's d and 0.7 for a metal's p."}, "notes": ["Our DFT code projects the states on free atoms' orbitals, made orthogonal by Löwdin's method, and our own script averages over energy, so counts and shares are approximate.", "A shell's centre is the mean energy of the middle 80% of its filled states, over all its element's atoms, and its marks are the means around their 10% and 90% points. Its count includes its share of the bonds, so a formally empty shell has one too.", "Energies are from the valence-band top, and states are counted down to −12 eV, or −17 for Sb 5s, Sb 5p and Br 4p. A shell may have gaps between its marks, so its centre is a mean and needn't be a level. Weight in a distant band can pull a mark far out, and the centre too.", "The shares of the highest filled and the lowest empty state are means over any states that are degenerate with them. Those within 0.3 eV can differ, since a flatter band nearby can outweigh that state.", "The rest of the states lies in shells that aren't named, such as most elements' outer s, or in no orbital, as between the atoms. Most metals' empty p shells aren't projected on, so their neighbours' counts and shares take in part of that weight.", "These states are calculated without spin–orbit coupling, which would split Br 4p and Sb 5p.", "The remaining notes are on the crystal's structure and ground state.", "r²SCAN+rVV10 puts Cu's and Ag's filled d levels too high, so such a compound's gap is typically 1 to 2 eV too narrow, and can close."], "values": {"filled_shells": {"Ag 4d": {"electrons_per_atom": 9.9, "centre_eV": -2.03, "lower_mark_eV": -3.1, "upper_mark_eV": -0.6}, "Sb 5s": {"electrons_per_atom": 1.4, "centre_eV": -10.3, "lower_mark_eV": -15.6, "upper_mark_eV": -8.7}, "Sb 5p": {"electrons_per_atom": 2.4, "centre_eV": null, "lower_mark_eV": null, "upper_mark_eV": -3.7}, "Br 4p": {"electrons_per_atom": 5.3, "centre_eV": -2.07, "lower_mark_eV": -4.4, "upper_mark_eV": -0.6}}, "shares_within_0.3_eV_of_the_valence_band_top_percent": {"Br 4p": 67, "Ag 4d": 31, "the rest": 1}, "shares_within_0.3_eV_of_the_conduction_band_bottom_percent": {"Br 4p": 69, "Sb 5s": 27, "Ag 4d": 2, "the rest": 2}, "shares_of_the_highest_filled_state_percent": {"Br 4p": 73, "Ag 4d": 27, "the rest": 1}, "shares_of_the_lowest_empty_state_percent": {"Br 4p": 64, "Sb 5s": 28, "Ag 4d": 1, "the rest": 7}}, "structure": {"cell": {"a": 6.428, "c": 11.467}, "sites": [["Ag", "2e", 0, 0, 0.25], ["Sb", "2c", 0, 0.5, 0], ["Br", "4j", 0.2485, 0.1893, 0], ["Br", "8k", 0.2269, 0.6732, 0.1608]], "relaxed_in": "r²SCAN+rVV10", "starting_structure": "a guess, made by putting other elements into another crystal's structure, and relaxing or resizing it with learned potentials"}, "ground_state": {"method": "r²SCAN+rVV10", "program": "our DFT code", "energy_above_hull_meV_per_atom": 0, "magnetic_order": "none"}, "notes_on_the_results": {"notes": ["Part of Sb 5p lies far down, among the s bands, which pull its lower mark down to −14.7 eV, and can pull its centre too, which comes out at −6.46 eV, so neither is given as a value."]}, "run_times": {"this_property": ["Our DFT code, r²SCAN+rVV10 single point with density of states (16 atoms, 75 k-points, 405-point k-mesh for the density of states): 48 s on 16 vCPUs (Intel Xeon)."]}}